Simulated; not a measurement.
{"material": "Fd-3m C(100) on I-42m Zr₃GeO₈(001)", "family": "junctions of semiconductors and insulators", "design": {"substrate": "Zr3GeO8", "film": "C", "fit": 1}, "method": "One abrupt interface between two stoichiometric slabs in vacuum, at 0 K, with the film strained to the substrate. Indices are on the axes of each space group's standard setting. Each crystal was relaxed beforehand in r²SCAN+rVV10 in VASP. The learned potential PET-MAD ranked its faces and endings, and with D3 chose the arrangement, and but for magnetic metals and some other magnets set the film's thinning and inner displacements and each slab's far face, which DFT holds as they are. r²SCAN+rVV10 in our DFT code (PAW, 480 eV, dipole correction) relaxed up to 6 Å on each side of the interface, and the same atoms of each slab alone, for up to three pairs of endings. The values are those of the pair with the highest work of separation less the cost of its two cuts, which is the potential's less what the bare slabs gain in DFT. Band edges are those of the unstrained bulk crystals in HSE06, plus any spin–orbit shift from r²SCAN in VASP, lined up by the atoms' potentials in each slab's middle, and followed to the interface along any field there.", "check_against_measurements": {"summary": "The valence offsets were compared with published measurements on 103 pairs, whatever face was measured, and the conduction offsets on 40, many of them derived from measured gaps. They were 0.91 and 0.93 eV off (root mean square). Half of the valence offsets were within 0.38 eV, but 19 missed by over 1 eV, and the worst by 3.9 eV. Sorted afterwards, those with a face that is said to be made neutral by a partly filled plane, or with a warning of a field, did no better than predicting no change, and those with a gap of over 6 eV were about 1.2 eV off. The work and the dipole are unchecked. About a fifth of the library was added after this comparison: most of its magnets, ordered alloys and semimetals, every crystal of over 24 atoms, and those with Pr, Nd or a noble gas.", "properties": {"valence offset": {"bar": "missed, with a mean error in a change of 0.92 eV, against a bar of 0.35 and 1.76 for predicting no change", "least_change_taken_as_resolved": "0.95 eV"}, "conduction offset": {"bar": "missed, with a mean error in a change of 0.70 eV, against a bar of 0.35 and 1.42 for predicting no change", "least_change_taken_as_resolved": "0.95 eV"}}}, "known_limit": "Our DFT code often warns that a k-mesh, which is shifted off Γ, lacks the crystal's symmetry. For 107 bulk crystals with that warning, the HSE06 gaps were within 0.1 eV of VASP's. Its effect on the slabs is untested.", "warnings": ["Nothing tests how far the two crystals would react in time, or whether this interface could be grown. Other faces, endings or oxygen contents can give very different values."], "caution": "Some of these results are doubtful; see the notes after them.", "substrate": {"formula": "Zr3GeO8", "space_group": "I-42m", "lattice_lengths_A": [5.009, 5.009, 10.454], "face": "(001)", "cells_in_the_ending": 1, "outer_planes_before_relaxing": "O₂, ZrGe at 0.9 Å, O₂ at 1.9 Å, O₂ at 2.6 Å", "on_the_relaxed_bare_face": "each element's outermost atom lies at a depth of 0.0 Å for O, 0.7 Å for Ge and 0.9 Å for Zr", "hse06_gap_eV": 5.72, "r2scan_rvv10_gap_without_spin_orbit_coupling_eV": 4.58, "spin_orbit_coupling_included": true, "bare_ionisation_energy_eV": 8.66, "bare_electron_affinity_eV": 2.94}, "film": {"formula": "C", "space_group": "Fd-3m", "lattice_lengths_A": [3.559, 3.559, 3.559], "face": "(100)", "cells_in_the_ending": 1, "outer_planes_before_relaxing": "C, C at 0.9 Å, C at 1.8 Å, C at 2.7 Å", "note": "The lattice lengths are the unstrained crystal's, and the bare levels the strained film's.", "hse06_gap_eV": 5.3, "r2scan_rvv10_gap_without_spin_orbit_coupling_eV": 4.34, "spin_orbit_coupling_included": false, "bare_ionisation_energy_eV": 6.66, "bare_electron_affinity_eV": 1.35}, "fit": "4 cells of C(100) on 1 of Zr₃GeO₈(001), with [01-1] along [100], in 25.1 Å² and 120 atoms; the film is strained by −0.5% and −0.5% in the plane and +0.1% along its normal", "values": {"valence_offset_eV": 2.87, "conduction_offset_eV": 2.46, "work_of_separation_J_per_m2": 3.06, "shortest_distance_across_A": 1.39, "interface_dipole_eV": 0.87, "alignment": "staggered (type II), with the lower conduction edge in Zr₃GeO₈ and the higher valence edge in C"}, "standard_errors": {}, "definitions": {"valence_offset_eV": "The film's valence edge less the substrate's.", "conduction_offset_eV": "The film's conduction edge less the substrate's.", "work_of_separation_J_per_m2": "The energy to part the interface into two relaxed slabs, with the film still strained.", "shortest_distance_across_A": "The shortest distance between an atom of the substrate and one of the film.", "interface_dipole_eV": "How far joining raises the film's levels against the substrate's, from where a common vacuum level puts them."}, "search": ["the learned potential PET-MAD, with D3's dispersion, relaxed 32 placings of 2 pairs of endings, and has a work of separation of 2.79 J/m² for this one", "Zr₃GeO₈ ends, before relaxing and in one cell of its face, in O₂, ZrGe at 0.9 Å, O₂ at 1.9 Å, O₂ at 2.6 Å", "C ends, before relaxing and in one cell of its face, in C, C at 0.9 Å, C at 1.8 Å, C at 2.7 Å", "the far face of C, away from the interface, is capped with hydrogen, which the count of atoms includes"], "other_endings": ["in the same DFT with Zr₃GeO₈ ending in O₂, Zr₂ at 1.0 Å, O₂ at 1.9 Å, O₂ at 2.6 Å, which ranks 0.25 J/m² behind: valence offset +3.71 eV, conduction offset +3.30 eV, dipole +1.55 eV and work of separation 2.81 J/m², with a bare ionisation energy of 8.82 eV for Zr₃GeO₈ and C–O nearest across (its joined cell's furthest atom, of O, moved 0.92 Å; less sure, for states deep in a bare slab's gap)"], "bonding": "shortest distance across 1.39 Å (C–O, the film's atom first); contacts within 1.17 times their covalent radii and 0.7 Å of both atoms' shortest: C–O 8.0 per nm² at 1.39–1.44 Å, C–Ge 4.0 per nm² at 2.02 Å, C–Zr 4.0 per nm² at 2.33 Å", "structure": {"cell_A": [[5.009, 0.0, 0.0], [0.0, 5.009, 0.0], [0.0, 0.0, 50.4]], "symbols": "O O Zr Zr O O O O Zr Ge O O O O Zr Zr O O O O Zr Ge O O O O Zr Zr O O O O Zr Ge O O O O Zr Zr O O O O Zr Ge O O C C C C C C C C C C C C C C C C H H C C C C C C C C C C C C C C C C H H C C C C C C C C C C C C C C C C H H C C C C C C C C C C C C C C C C H H", "substrate_atoms": 48, "positions_from_the_learned_potential_A": [[1.16, 1.18, 7.43], [3.84, 3.85, 7.43], [5.0, 2.51, 8.39], [2.5, 0.01, 8.39], [3.5, 1.51, 9.28], [1.5, 3.51, 9.28], [1.07, 1.08, 10.1], [3.94, 3.93, 10.1], [2.5, 2.51, 10.99], [5.01, 0.0, 11.01], [1.08, 3.93, 11.93], [3.93, 1.08, 11.93], [3.49, 3.49, 12.67], [1.52, 1.52, 12.67], [2.5, 0.0, 13.62], [0.0, 2.5, 13.62], [0.99, 4.02, 14.57], [4.02, 0.99, 14.57], [3.57, 3.57, 15.3], [1.44, 1.44, 15.3], [0.0, 0.0, 16.23], [2.5, 2.5, 16.23], [3.57, 1.44, 17.17], [1.44, 3.57, 17.17], [0.99, 0.99, 17.9], [4.02, 4.02, 17.9], [0.0, 2.5, 18.85], [2.5, 0.0, 18.85], [3.49, 1.52, 19.8], [1.52, 3.49, 19.8], [1.07, 1.07, 20.52], [3.94, 3.94, 20.52], [2.5, 2.5, 21.46], [0.0, 0.0, 21.46], [1.05, 3.95, 22.45], [3.96, 1.08, 22.41], [3.49, 3.5, 23.11], [1.54, 1.52, 23.16], [2.5, 5.01, 24.07], [4.97, 2.49, 24.04], [1.13, 3.85, 25.1], [4.12, 0.89, 24.99], [3.63, 3.39, 25.71], [1.58, 1.29, 25.82], [0.05, 4.91, 26.57], [2.45, 2.56, 26.76], [3.19, 0.03, 27.53], [0.72, 3.05, 27.49], [0.58, 1.69, 41.95], [4.34, 1.53, 41.12], [4.34, 0.28, 40.22], [0.58, 0.28, 39.33], [0.58, 1.54, 38.44], [4.33, 1.54, 37.56], [4.33, 0.28, 36.66], [0.58, 0.28, 35.77], [0.58, 1.54, 34.88], [4.33, 1.54, 33.99], [4.33, 0.28, 33.1], [0.57, 0.27, 32.21], [0.58, 1.54, 31.37], [4.33, 1.55, 30.52], [4.35, 0.39, 29.57], [0.57, 0.72, 28.69], [0.57, 2.7, 42.2], [0.59, 1.3, 42.97], [3.08, 1.69, 41.95], [1.83, 1.53, 41.12], [1.83, 0.28, 40.22], [3.08, 0.28, 39.33], [3.08, 1.54, 38.44], [1.83, 1.54, 37.56], [1.83, 0.28, 36.66], [3.08, 0.28, 35.77], [3.08, 1.54, 34.88], [1.83, 1.54, 33.99], [1.83, 0.28, 33.1], [3.08, 0.28, 32.21], [3.08, 1.54, 31.37], [1.83, 1.52, 30.53], [1.82, 0.35, 29.53], [3.1, 0.67, 28.75], [3.08, 2.7, 42.2], [3.09, 1.3, 42.97], [0.58, 4.19, 41.95], [4.34, 4.04, 41.12], [4.34, 2.79, 40.22], [0.58, 2.79, 39.33], [0.58, 4.04, 38.44], [4.33, 4.04, 37.56], [4.33, 2.79, 36.66], [0.58, 2.79, 35.77], [0.58, 4.04, 34.88], [4.33, 4.04, 33.99], [4.33, 2.79, 33.1], [0.58, 2.8, 32.22], [0.58, 4.03, 31.27], [4.33, 4.05, 30.34], [4.32, 2.71, 29.49], [0.59, 2.36, 28.74], [0.57, 0.19, 42.2], [0.59, 3.8, 42.97], [3.08, 4.19, 41.95], [1.83, 4.04, 41.12], [1.83, 2.79, 40.22], [3.08, 2.79, 39.33], [3.08, 4.04, 38.44], [1.83, 4.04, 37.56], [1.83, 2.79, 36.66], [3.08, 2.79, 35.77], [3.08, 4.04, 34.88], [1.83, 4.04, 33.99], [1.83, 2.79, 33.1], [3.08, 2.8, 32.21], [3.08, 4.04, 31.28], [1.83, 4.03, 30.35], [1.84, 2.68, 29.55], [3.05, 2.29, 28.68], [3.08, 0.19, 42.2], [3.09, 3.8, 42.97]], "relaxed_positions_A": [[1.16, 1.18, 7.43], [3.84, 3.85, 7.43], [5.0, 2.51, 8.39], [2.5, 0.01, 8.39], [3.5, 1.51, 9.28], [1.5, 3.51, 9.28], [1.07, 1.08, 10.1], [3.94, 3.93, 10.1], [2.5, 2.51, 10.99], [5.01, 0.0, 11.01], [1.08, 3.93, 11.93], [3.93, 1.08, 11.93], [3.49, 3.49, 12.67], [1.52, 1.52, 12.67], [2.5, 0.0, 13.62], [0.0, 2.5, 13.62], [0.99, 4.02, 14.57], [4.02, 0.99, 14.57], [3.57, 3.57, 15.3], [1.44, 1.44, 15.3], [0.0, 0.0, 16.23], [2.5, 2.5, 16.23], [3.57, 1.44, 17.17], [1.44, 3.57, 17.17], [0.99, 0.99, 17.9], [4.02, 4.02, 17.9], [0.0, 2.5, 18.85], [2.5, 0.0, 18.85], [3.49, 1.52, 19.8], [1.52, 3.49, 19.8], [1.07, 1.07, 20.52], [3.94, 3.94, 20.52], [2.5, 2.5, 21.46], [0.0, 0.0, 21.46], [1.06, 3.95, 22.41], [3.95, 1.09, 22.38], [3.5, 3.5, 23.1], [1.54, 1.51, 23.14], [2.5, 5.0, 24.09], [4.97, 2.48, 24.05], [1.11, 3.85, 25.05], [4.13, 0.87, 24.97], [3.61, 3.4, 25.7], [1.59, 1.29, 25.8], [0.06, 4.9, 26.58], [2.47, 2.53, 26.79], [3.21, 0.06, 27.53], [0.74, 3.03, 27.49], [0.58, 1.69, 41.98], [4.34, 1.54, 41.14], [4.34, 0.29, 40.24], [0.58, 0.29, 39.36], [0.58, 1.54, 38.47], [4.34, 1.54, 37.58], [4.34, 0.29, 36.69], [0.58, 0.29, 35.8], [0.58, 1.54, 34.91], [4.34, 1.54, 34.02], [4.34, 0.29, 33.13], [0.58, 0.28, 32.23], [0.58, 1.54, 31.39], [4.33, 1.55, 30.54], [4.35, 0.39, 29.59], [0.57, 0.72, 28.69], [0.57, 2.7, 42.22], [0.59, 1.3, 43.0], [3.09, 1.69, 41.98], [1.83, 1.54, 41.14], [1.83, 0.29, 40.24], [3.08, 0.29, 39.36], [3.08, 1.54, 38.47], [1.83, 1.54, 37.58], [1.83, 0.29, 36.69], [3.08, 0.29, 35.8], [3.08, 1.54, 34.91], [1.83, 1.54, 34.02], [1.83, 0.29, 33.13], [3.09, 0.28, 32.24], [3.08, 1.54, 31.4], [1.83, 1.52, 30.55], [1.82, 0.35, 29.55], [3.1, 0.67, 28.78], [3.08, 2.7, 42.22], [3.09, 1.3, 43.0], [0.58, 4.19, 41.98], [4.34, 4.04, 41.14], [4.34, 2.79, 40.24], [0.58, 2.79, 39.36], [0.58, 4.05, 38.47], [4.34, 4.05, 37.58], [4.34, 2.79, 36.69], [0.58, 2.79, 35.8], [0.58, 4.05, 34.91], [4.34, 4.05, 34.02], [4.34, 2.79, 33.13], [0.58, 2.8, 32.24], [0.58, 4.04, 31.29], [4.33, 4.05, 30.36], [4.33, 2.72, 29.51], [0.59, 2.36, 28.76], [0.57, 0.19, 42.22], [0.59, 3.81, 43.0], [3.09, 4.19, 41.98], [1.83, 4.04, 41.14], [1.83, 2.79, 40.24], [3.08, 2.79, 39.36], [3.08, 4.05, 38.47], [1.83, 4.05, 37.58], [1.83, 2.79, 36.69], [3.08, 2.79, 35.8], [3.08, 4.05, 34.91], [1.83, 4.05, 34.02], [1.83, 2.79, 33.13], [3.08, 2.8, 32.24], [3.08, 4.05, 31.3], [1.83, 4.03, 30.37], [1.84, 2.68, 29.57], [3.06, 2.29, 28.71], [3.08, 0.19, 42.22], [3.09, 3.81, 43.0]], "largest_force_eV_per_A": 0.115}, "notes_on_the_results": {"warnings": ["Alone, the slab of C has states deep in its gap, as a face that isn't fully reconstructed does. Its bare levels, the dipole and the work may therefore be far from a real surface's, and so may the line-up where the crystals hardly bond.", "The joined cell has rearranged, moving an atom of O in Zr₃GeO₈ by 1.4 Å, and another search could end elsewhere.", "The crystals have begun to react or mix, and the values include that. These atoms have lost at least half of their shortest bonds to their own crystal, and are bonded to the other: 1 O of Zr₃GeO₈ (from Ge to C)."]}, "run_times": ["structure search with the learned potential PET-MAD and D3 (120 atoms): 650 s on 16 vCPUs (AMD EPYC).", "r²SCAN+rVV10 potentials and edges of a bulk crystal in our DFT code, 2 runs (2 to 12 atoms): 7 to 9 s each on 16 vCPUs (AMD EPYC, Intel Xeon).", "HSE06 band edges of a bulk crystal in our DFT code, 2 runs (2 to 12 atoms): 4 to 13 s each on 16 vCPUs (AMD EPYC).", "r²SCAN+rVV10 relaxation of a slab in our DFT code, 7 runs (48 to 120 atoms): 33 to 594 s each on 16 vCPUs (AMD EPYC).", "r²SCAN+rVV10 single point of a slab in our DFT code, 5 runs (48 to 120 atoms): 14 to 137 s each on 16 vCPUs (AMD EPYC, Intel Xeon)."]}